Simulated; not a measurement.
{"formula": "SrSc2Si3O10", "space_group": "P2_1/m", "property": "phonon spectrum", "method": {"name": "harmonic phonons by finite displacements in r²SCAN", "program": "The DFT code for the forces and phonopy 4.13 for the interpolation, with our own scripts for the force constants and sums", "known_error": "In our tests of r²SCAN on insulators without moments, the highest optical frequency at Γ, without any longitudinal shift, was typically 1.3% from the measured one (91 crystals) and the entropy at 298 K 1.2% (62), with nine in ten within about 6 and 4%, but one soft polar mode was 30% too low."}, "notes": ["The force constants are from frozen waves at 12 distinct wavevectors, on a superlattice that is at least 13 Å across.", "The LO–TO splitting is from Born charges and ε∞ found by perturbation theory with r²SCAN.", "The optical frequencies at Γ are without the shift of the longitudinal modes.", "The sums over the modes are given whether or not the crystal survives to each temperature, and leave out anharmonicity and thermal expansion.", "An instability between the calculated wavevectors could be missed, as could a weak one to a uniform strain.", "The Debye temperature is that of a Debye spectrum with the same mean frequency, and can lie far from the usual one, which rests on the sound waves.", "The dispersion's lines are in the reciprocal axes of the conventional cell, and run from Γ up to the wave that doubles the primitive cell. A point with * is interpolated, which is least sure for the lowest branches, and can make a real mode imaginary. At ζ = 0 the longitudinal modes have their shift for that direction. Only the lowest and the highest modes are listed, and … stands for the rest.", "Wavevectors q are in the reciprocal axes of the conventional cell.", "The remaining notes are on the crystal's structure and ground state.", "The gap in r²SCAN is typically 20 to 30% too narrow, by our tests."], "values": {"has_imaginary_modes": false, "highest_frequency_cm-1": 1100, "optical_frequencies_at_gamma_cm-1": [93, 96, 108, 109, 116, 116, 124, 137, 137, 140, 155, 159, 160, 173, 174, 176, 188, 191, 202, 217, 227, 244, 244, 252, 252, 262, 266, 272, 280, 281, 288, 293, 293, 299, 316, 333, 335, 342, 352, 354, 354, 362, 363, 374, 376, 381, 381, 400, 409, 427, 427, 447, 452, 469, 475, 479, 480, 483, 507, 513, 513, 542, 544, 547, 553, 553, 566, 580, 586, 675, 679, 712, 718, 852, 854, 879, 892, 897, 897, 917, 919, 935, 936, 969, 971, 973, 977, 993, 1008, 1017, 1033, 1034, 1075], "highest_longitudinal_frequency_at_gamma_cm-1": 1100, "frequencies_at_zone_boundary_cm-1": {"q = (0, 1/2, 0)": [48, 48, 62, 62, 90, 90, 112, 112, 128, 128, 132, 132, 146, 146, 160, 160, 174, 174, 183, 183, 204, 204, 222, 222, 241, 241, 253, 253, 268, 268, 271, 271, 290, 290, 305, 305, 316, 316, 324, 324, 344, 344, 359, 359, 367, 367, 372, 372, 383, 383, 415, 415, 418, 418, 452, 452, 475, 475, 492, 492, 494, 494, 520, 520, 546, 546, 556, 556, 566, 566, 596, 596, 677, 677, 716, 716, 856, 856, 885, 885, 902, 902, 918, 918, 935, 935, 970, 970, 975, 975, 1013, 1013, 1033, 1033, 1079, 1079], "q = (0, 0, 1/2)": [73, 89, 98, 98, 106, 115, 116, 125, 129, 131, 134, 134, 149, 157, 157, 160, 161, 176, 182, 199, 200, 207, 222, 224, 238, 242, 254, 261, 261, 266, 283, 285, 288, 293, 304, 312, 316, 323, 331, 331, 334, 344, 359, 362, 368, 377, 380, 388, 389, 392, 402, 410, 416, 424, 427, 455, 467, 470, 470, 478, 486, 488, 506, 511, 524, 524, 527, 568, 576, 586, 588, 600, 679, 685, 708, 723, 857, 866, 882, 882, 921, 929, 932, 934, 941, 942, 966, 971, 975, 982, 1002, 1012, 1018, 1028, 1080, 1085], "q = (0, 1/2, 1/2)": [79, 79, 106, 106, 107, 107, 119, 119, 129, 129, 135, 135, 148, 148, 157, 157, 177, 177, 196, 196, 207, 207, 212, 212, 243, 243, 254, 254, 263, 263, 281, 281, 297, 297, 306, 306, 322, 322, 329, 329, 342, 342, 357, 357, 360, 360, 387, 387, 397, 397, 407, 407, 420, 420, 439, 439, 469, 469, 480, 480, 493, 493, 497, 497, 519, 519, 560, 560, 574, 574, 596, 596, 680, 680, 718, 718, 861, 861, 883, 883, 926, 926, 934, 934, 942, 942, 965, 965, 978, 978, 1009, 1009, 1022, 1022, 1084, 1084], "q = (1/2, 1/2, 1/2)": [90, 90, 110, 110, 120, 120, 138, 138, 151, 151, 156, 156, 162, 162, 172, 172, 182, 182, 192, 192, 205, 205, 231, 231, 240, 240, 249, 249, 269, 269, 280, 280, 299, 299, 314, 314, 318, 318, 336, 336, 343, 343, 347, 347, 371, 371, 381, 381, 383, 383, 404, 404, 425, 425, 428, 428, 464, 464, 479, 479, 495, 495, 502, 502, 531, 531, 545, 545, 567, 567, 583, 583, 694, 694, 725, 725, 852, 852, 875, 875, 897, 897, 944, 944, 955, 955, 977, 977, 997, 997, 1010, 1010, 1030, 1030, 1050, 1050], "q = (1/2, 0, 1/2)": [90, 92, 98, 100, 123, 124, 131, 144, 146, 151, 153, 159, 165, 168, 170, 171, 185, 188, 193, 196, 199, 201, 221, 236, 239, 247, 251, 256, 265, 271, 276, 278, 298, 304, 305, 318, 320, 330, 332, 334, 335, 338, 352, 354, 362, 366, 374, 380, 382, 404, 408, 421, 424, 424, 428, 429, 446, 462, 473, 483, 487, 492, 512, 513, 516, 536, 549, 552, 565, 571, 571, 586, 679, 714, 720, 724, 851, 855, 867, 884, 890, 900, 937, 952, 954, 960, 971, 985, 993, 996, 1003, 1014, 1023, 1034, 1044, 1061], "q = (1/2, 0, 0)": [93, 98, 102, 106, 117, 118, 119, 121, 128, 129, 142, 147, 156, 162, 167, 168, 169, 174, 179, 188, 202, 216, 224, 237, 237, 239, 244, 244, 259, 267, 272, 277, 293, 295, 295, 304, 310, 310, 318, 336, 337, 342, 362, 363, 367, 370, 375, 377, 386, 396, 405, 418, 421, 424, 428, 432, 461, 464, 480, 480, 502, 516, 516, 522, 534, 540, 541, 548, 566, 571, 575, 582, 675, 693, 707, 739, 856, 861, 875, 887, 906, 914, 917, 918, 945, 950, 970, 974, 988, 994, 1010, 1014, 1024, 1030, 1034, 1084], "q = (1/2, 1/2, 0)": [94, 94, 106, 106, 116, 116, 127, 127, 132, 132, 138, 138, 159, 159, 162, 162, 176, 176, 193, 193, 199, 199, 228, 228, 239, 239, 253, 253, 256, 256, 276, 276, 292, 292, 302, 302, 305, 305, 331, 331, 341, 341, 363, 363, 373, 373, 379, 379, 391, 391, 398, 398, 422, 422, 429, 429, 471, 471, 485, 485, 503, 503, 520, 520, 524, 524, 549, 549, 572, 572, 582, 582, 679, 679, 728, 728, 858, 858, 882, 882, 907, 907, 920, 920, 948, 948, 977, 977, 983, 983, 1009, 1009, 1029, 1029, 1062, 1062]}, "dispersion_cm-1": {"(ζ, 0, 0)": {"ζ = 0": [0, 0, 0, 93, 96, 108, 109, 116, 120, 124, 137, 140, 149, 155, 159, 160, 173, "…", 1008, 1033, 1035, 1063, 1096], "ζ = 1/4": [67, 67, 95, 105, 105, 108, 109, 110, 128, 129, 134, 143, 145, 150, 168, "…", 1008, 1029, 1032, 1053, 1089], "ζ = 1/2": [93, 98, 102, 106, 117, 118, 119, 121, 128, 129, 142, 147, 156, 162, 167, "…", 1014, 1024, 1030, 1034, 1084]}, "(0, ζ, 0)": {"ζ = 0": [0, 0, 0, 96, 98, 108, 110, 116, 116, 124, 137, 137, 141, 158, 159, 160, 173, "…", 1017, 1033, 1035, 1075, 1082], "ζ = 1/4*": [22, 32, 48, 76, 90, 106, 108, 119, 124, 130, 130, 137, 143, 154, 157, "…", 1016, 1033, 1034, 1076, 1081], "ζ = 1/2": [48, 48, 62, 62, 90, 90, 112, 112, 128, 128, 132, 132, 146, 146, 160, 160, 174, 174, 183, 183, 204, 204, 222, 222, 241, 241, 253, 253, 268, 268, "…", 970, 970, 975, 975, 1013, 1013, 1033, 1033, 1079, 1079]}, "(0, 0, ζ)": {"ζ = 0": [0, 0, 0, 93, 96, 108, 109, 116, 124, 125, 137, 139, 140, 155, 159, 160, 173, "…", 1008, 1033, 1035, 1075, 1087], "ζ = 1/4*": [47, 54, 94, 104, 108, 110, 113, 116, 122, 125, 134, 140, 143, 150, 157, "…", 1006, 1025, 1031, 1078, 1086], "ζ = 1/2": [73, 89, 98, 98, 105, 115, 116, 125, 129, 131, 134, 134, 149, 157, 157, "…", 1012, 1018, 1028, 1080, 1085]}}, "density_of_states": {"bin_width_cm-1": 100, "percent_of_modes": [3, 18, 15, 16, 12, 11, 2, 2, 5, 10, 6]}, "mean_frequency_cm-1": 466, "mean_frequency_by_element_cm-1": {"Sr": 127, "Sc": 286, "Si": 590, "O": 499}, "debye_temperature_of_the_mean_frequency_K": 894, "widest_gap_cm-1": 112, "branch_groups": [{"branches": 72, "range_cm-1": [0, 617], "kinetic_energy_percent": {"O": 61, "Sc": 16, "Si": 14}}, {"branches": 4, "range_cm-1": [674, 739], "kinetic_energy_percent": {"O": 51, "Si": 48}}, {"branches": 20, "range_cm-1": [851, 1100], "kinetic_energy_percent": {"O": 69, "Si": 30}}], "zero_point_energy_meV_per_atom": 86.7, "vibrational_free_energy_meV_per_atom": {"50 K": 87, "100 K": 86, "200 K": 79, "298 K": 66, "600 K": -6, "1000 K": -154}, "vibrational_entropy_J_per_K_mol_atoms": {"50 K": 0.7, "100 K": 3.4, "200 K": 9.8, "298 K": 15.7, "600 K": 29.4, "1000 K": 41.1}, "isochoric_heat_capacity_J_per_K_mol_atoms": {"50 K": 1.9, "100 K": 6.1, "200 K": 12.7, "298 K": 16.7, "600 K": 21.9, "1000 K": 23.7}, "isochoric_specific_heat_at_298_K_J_per_g_K": 0.633, "mean_on_site_force_constant_N_per_m": {"Sr": 100, "Sc": 260, "Si": 736, "O": 312}, "rms_displacement_along_one_axis_at_298_K_Å": {"Sr": 0.085, "Sc": 0.067, "Si": 0.064, "O": 0.085}, "rms_displacement_along_one_axis_at_0_K_Å": {"Sr": 0.041, "Sc": 0.041, "Si": 0.04, "O": 0.056}, "rms_displacement_by_axis_at_298_K_Å": {"Sr": {"a": 0.086, "b": 0.083, "c": 0.082}, "Sc": {"a": 0.069, "b": 0.069, "c": 0.064}, "Si": {"a": 0.062, "b": 0.067, "c": 0.062}, "O": {"a": 0.081, "b": 0.087, "c": 0.084}}}, "structure": {"cell": {"a": 5.24, "b": 11.729, "c": 6.527, "beta": 106.1}, "sites": [["Sr", "2e", 0.2415, 0.25, 0.0029], ["Sc", "4f", 0.1545, 0.6018, 0.6758], ["Si", "2e", 0.4213, 0.25, 0.5288], ["Si", "4f", 0.3034, 0.5524, 0.2006], ["O", "2e", 0.1241, 0.25, 0.3687], ["O", "2e", 0.6509, 0.25, 0.407], ["O", "4f", 0.1167, 0.5389, 0.3632], ["O", "4f", 0.1322, 0.614, 0.9846], ["O", "4f", 0.4481, 0.141, 0.6884], ["O", "4f", 0.4517, 0.0655, 0.1818]], "relaxed_in": "r²SCAN", "starting_structure": "a guess, made by putting other elements into another crystal's structure, and relaxing or resizing it with learned potentials"}, "ground_state": {"method": "r²SCAN", "program": "dft", "energy_above_hull_meV_per_atom": 0, "magnetic_order": "none"}, "notes_on_the_results": {"notes": ["The zone's boundary is listed only where a wave doubles the cell. The softest mode there has 39% of its kinetic energy on O, 22% on Sc, 20% on Si and 19% on Sr."]}, "run_times": {"this_property": ["r²SCAN single point, 327 runs: from 12 s (32 atoms, 48 k-points) to 3.2 min (128 atoms, 12 k-points) on 16 vCPUs, summing to 5.1 h.", "r²SCAN DFPT permittivity and Born charges with their ground state (32 atoms, 24 k-points, further k-points of its own for the field's response): 22 s on 16 vCPUs (AMD EPYC).", "phonopy, phonon spectrum and thermal properties from given force constants (32 atoms): 30 s on 4 vCPUs (Intel Xeon).", "phonopy, phonon density of states from given force constants (32 atoms): 7 s on 4 vCPUs (Intel Xeon).", "phonopy, phonon dispersion from given force constants (32 atoms): 3 s on 4 vCPUs (Intel Xeon).", "Together these used 81 vCPU-hours."]}}